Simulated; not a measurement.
{"material": "amorphous Al₇₅Mg₁₉Si₆ oxide", "family": "silicate, aluminate and oxynitride glasses", "design": {"Al": 75, "Mg": 19, "Sr": 0, "La": 0, "Y": 0, "Sc": 0, "Ta": 0, "Ti": 0, "nitrogen": 0}, "nominal_atomic_percent": {"Al": 30.8, "Mg": 7.8, "Si": 2.46, "O": 58.93}, "method": "One small cell of this glass, which a learned potential quenched from the melt. r²SCAN in the DFT code relaxed the atoms without spin, in a cell whose volume the potential had set, and HSE06 was run on the result. A gap lies between a cell's highest filled and lowest empty levels at Γ, so tail and defect states count. The formation energy is from the elements' crystals and O₂ and N₂ molecules, with no correction. The quench is many orders of magnitude faster than any real melt's, and the glass has no hydrogen or pores, so a deposited film may be denser or lighter. This composition may crystallise or unmix when it is really melted.", "check_against_measurements": "None of these values has been checked against measurements.", "atoms_in_the_cell": {"Al": 24, "Mg": 6, "O": 46, "Si": 2}, "shows_crystalline_order": false, "formation_energy_ev_per_atom": -3.052, "r2scan_gap_ev": 3.878, "hse06_gap_ev": 4.946, "relaxation": {"converged": true, "steps": 4, "energy_change_ev": -0.054, "largest_force_left_ev_per_angstrom": 0.055}, "structure_from_the_learned_potential": {"cubic_cell_side_angstrom": 9.727, "positions_angstrom": {"Al": [[3.781, 4.437, 2.623], [1.211, 9.567, 7.977], [9.124, 8.195, 0.083], [1.488, 1.3, 0.437], [1.247, 3.465, 2.685], [3.849, 9.304, 3.083], [6.408, 2.133, 5.77], [8.128, 3.474, 1.11], [2.744, 4.357, 5.545], [5.641, 8.861, 5.575], [0.766, 6.532, 7.389], [3.84, 6.932, 7.159], [5.341, 7.182, 2.785], [7.546, 4.31, 7.726], [0.92, 8.204, 2.614], [3.002, 7.99, 0.463], [3.819, 1.34, 6.99], [7.599, 6.277, 1.813], [7.327, 7.514, 7.493], [0.945, 5.556, 0.753], [5.416, 6.091, 9.369], [8.418, 7.053, 4.804], [4.614, 3.813, 7.439], [5.942, 2.131, 2.588]], "Mg": [[6.575, 4.711, 3.907], [1.637, 8.704, 5.348], [0.552, 3.365, 8.448], [4.003, 2.923, 0.121], [7.894, 1.141, 8.742], [9.046, 1.025, 2.56]], "O": [[7.459, 8.565, 5.721], [9.518, 9.119, 1.558], [1.67, 7.163, 1.348], [2.595, 0.158, 6.919], [2.172, 2.655, 9.33], [4.915, 0.811, 2.751], [7.747, 8.718, 8.773], [0.165, 3.349, 4.121], [5.456, 7.73, 6.902], [6.079, 6.77, 1.095], [4.822, 8.259, 4.194], [4.834, 5.599, 3.362], [0.177, 1.067, 8.899], [6.362, 2.8, 4.174], [7.169, 7.049, 3.381], [4.789, 2.06, 8.255], [8.268, 5.252, 4.8], [7.502, 1.902, 1.646], [0.919, 5.323, 8.701], [4.095, 8.104, 1.82], [8.831, 6.819, 6.682], [3.303, 2.944, 6.433], [6.889, 5.92, 8.273], [0.032, 4.077, 1.374], [0.641, 7.981, 8.571], [2.333, 4.674, 1.645], [3.961, 5.294, 6.487], [3.941, 7.096, 8.959], [8.446, 0.717, 4.288], [5.174, 0.806, 5.884], [8.984, 3.746, 6.797], [8.008, 3.275, 9.087], [4.729, 4.552, 9.03], [0.176, 7.619, 4.089], [8.984, 6.584, 0.839], [1.107, 1.788, 2.072], [1.139, 5.075, 5.865], [7.275, 4.607, 2.072], [7.65, 1.249, 6.728], [6.251, 3.659, 6.7], [2.378, 9.568, 9.7], [2.217, 7.309, 6.627], [2.163, 9.149, 3.498], [4.794, 3.258, 1.839], [0.168, 9.557, 6.404], [2.723, 3.808, 3.891]], "Si": [[8.492, 0.218, 5.763], [9.492, 4.304, 5.336]]}}, "structure_relaxed_by_dft": {"cubic_cell_side_angstrom": 9.727, "positions_angstrom": {"Al": [[3.783, 4.429, 2.644], [1.21, 9.571, 7.984], [9.138, 8.195, 0.085], [1.49, 1.309, 0.43], [1.255, 3.459, 2.679], [3.853, 9.304, 3.079], [6.403, 2.142, 5.773], [8.132, 3.489, 1.111], [2.742, 4.34, 5.552], [5.638, 8.871, 5.578], [0.771, 6.532, 7.394], [3.817, 6.93, 7.153], [5.333, 7.175, 2.788], [7.535, 4.311, 7.718], [0.924, 8.196, 2.609], [3.0, 7.999, 0.457], [3.817, 1.338, 7.016], [7.598, 6.278, 1.807], [7.335, 7.532, 7.5], [0.959, 5.543, 0.752], [5.41, 6.085, 9.371], [8.421, 7.058, 4.803], [4.6, 3.803, 7.453], [5.948, 2.131, 2.586]], "Mg": [[6.578, 4.716, 3.906], [1.627, 8.719, 5.332], [0.554, 3.363, 8.457], [3.99, 2.931, 0.135], [7.889, 1.136, 8.738], [9.064, 1.027, 2.561]], "O": [[7.45, 8.576, 5.722], [9.51, 9.106, 1.567], [1.671, 7.16, 1.334], [2.596, 0.153, 6.918], [2.175, 2.643, 9.3], [4.935, 0.797, 2.74], [7.753, 8.724, 8.78], [0.142, 3.354, 4.105], [5.441, 7.739, 6.906], [6.069, 6.756, 1.1], [4.814, 8.259, 4.204], [4.836, 5.595, 3.381], [0.167, 1.06, 8.907], [6.365, 2.803, 4.177], [7.169, 7.053, 3.376], [4.79, 2.064, 8.272], [8.273, 5.262, 4.797], [7.518, 1.916, 1.648], [0.93, 5.316, 8.695], [4.092, 8.096, 1.823], [8.833, 6.838, 6.685], [3.303, 2.939, 6.455], [6.884, 5.934, 8.265], [0.043, 4.07, 1.367], [0.652, 7.978, 8.571], [2.351, 4.659, 1.639], [3.956, 5.29, 6.5], [3.93, 7.084, 8.951], [8.442, 0.72, 4.285], [5.171, 0.814, 5.886], [8.973, 3.744, 6.784], [8.008, 3.287, 9.083], [4.738, 4.545, 9.035], [0.182, 7.61, 4.09], [8.975, 6.576, 0.822], [1.123, 1.783, 2.067], [1.136, 5.063, 5.87], [7.283, 4.613, 2.08], [7.656, 1.258, 6.723], [6.233, 3.667, 6.699], [2.383, 9.577, 9.696], [2.206, 7.309, 6.601], [2.165, 9.152, 3.482], [4.804, 3.263, 1.848], [0.159, 9.549, 6.411], [2.726, 3.789, 3.899]], "Si": [[8.493, 0.231, 5.759], [9.493, 4.305, 5.328]]}}, "run_times": ["a learned potential's quench at 7 K/ps in LAMMPS, 4 melts to a run, 4 runs (397 to 402 atoms): 3,719 to 5,230 s each on 4 vCPUs (AMD EPYC).", "a learned potential's quench of 6 small cells in LAMMPS (78 atoms): 343 s on 4 vCPUs (AMD EPYC).", "r²SCAN relaxation, 6 runs (78 atoms): 10 to 30 s each on 16 vCPUs (AMD EPYC, Intel Xeon).", "r²SCAN single point, 6 runs (78 atoms): 5 to 10 s each on 16 vCPUs (AMD EPYC).", "HSE06 single point, 6 runs (78 atoms): 11 to 23 s each on 16 vCPUs (AMD EPYC, Intel Xeon)."]}